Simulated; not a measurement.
{"formula": "Ca5Ta4O15", "space_group": "P-3c1", "property": "elastic stiffness", "method": {"name": "r²SCAN, from the stresses under strains of about 1% with the atoms relaxed, at 0 K", "program": "dft", "known_error": "In our tests of r²SCAN on semiconductors and insulators without moments, the bulk modulus was typically 6% from the measured one (167 crystals), and the shear modulus 4%, mostly too high (57)."}, "notes": ["The constants are the independent ones, in Voigt's notation, with x along a and y in the plane of a and b.", "The first three moduli are a polycrystal's, as Hill's means of Reuss's and Voigt's bounds, and they give the sound speeds and the Debye temperature. The hydrostatic bulk modulus is a single crystal's, in the limit of zero pressure. The minimum conductivity is Cahill's estimate of what vibrations alone would carry in the same solid fully disordered, at high temperature, and isn't the crystal's.", "An elastically stable crystal can still have unstable vibrations.", "The values leave out spin–orbit coupling.", "The remaining notes are on the crystal's structure and ground state.", "In a wide-gap oxide of Ti, V, Nb, Ta, Mo or W, the gap in r²SCAN is typically 0 to 15% below the measured edge of absorption, by our tests."], "caution": "The crystal's structure or ground state is in some doubt; see the notes after the results.", "values": {"bulk_modulus_GPa": 157, "shear_modulus_GPa": 84.5, "young_modulus_GPa": 215, "poisson_ratio": 0.27, "elastically_stable": true, "elastic_constants_GPa": {"C11": 304, "C12": 126, "C13": 97.1, "C33": 205, "C44": 87.0, "C14": 8.3}, "density_g_per_cm3": 6.49, "hydrostatic_bulk_modulus_GPa": 153, "bulk_modulus_bounds_GPa": [153, 161], "shear_modulus_bounds_GPa": [83.6, 85.5], "universal_anisotropy_index": 0.17, "bulk_over_shear_modulus": 1.86, "young_moduli_along_x_y_z_GPa": [232, 232, 161], "linear_compressibilities_along_x_y_z_per_TPa": [1.56, 1.56, 3.4], "longitudinal_sound_speed_km_per_s": 6.45, "transverse_sound_speed_km_per_s": 3.61, "mean_sound_speed_km_per_s": 4.02, "debye_temperature_K": 517, "minimum_lattice_thermal_conductivity_W_per_m_K": 1.4}, "structure": {"cell": {"a": 5.506, "c": 22.698}, "sites": [["Ca", "2a", 0, 0, 0.25], ["Ca", "4d", "1/3", "2/3", 0.0194], ["Ca", "4d", "1/3", "2/3", 0.3671], ["Ta", "4c", 0, 0, 0.0927], ["Ta", "4d", "1/3", "2/3", 0.198], ["O", "6f", 0.4251, 0, 0.25], ["O", "12g", 0.0657, 0.3339, 0.444], ["O", "12g", 0.0823, 0.3248, 0.6549]], "relaxed_in": "r²SCAN", "starting_structure": "a guess, made by putting other elements into another crystal's structure, and relaxing or resizing it with learned potentials"}, "ground_state": {"method": "r²SCAN", "program": "dft", "energy_above_hull_meV_per_atom": 3, "magnetic_order": "none"}, "notes_on_the_results": {"notes": ["The remaining notes are on the crystal's structure and ground state.", "Learned potentials relaxed some other structures of this formula and put them higher, and DFT didn't calculate them, so one may still be lower."]}, "run_times": {"this_property": ["r²SCAN relaxation in a fixed cell for the elastic constants, 5 runs (48 atoms, 36 k-points): from 18 s (4 steps) to 45 s (6 steps) on 16 vCPUs (AMD EPYC), summing to 3.0 min."]}}